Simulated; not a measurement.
{"property": "energy of slip along a plane", "host": "AlAs", "host_structure": "zinc-blende", "slip": "slip by 1/6[1 1 -2] on (1 1 1), in the glide set", "condition": "−3% of normal strain", "series": ["The slip by 1/6[1 1 -2] on (1 1 1), in the glide set in zinc-blende AlAs, by normal strain"], "definition": "It's the generalised stacking-fault energy: the excess over the perfect crystal, for each unit of area, as the crystal above a plane slips on that below. Its highest value is the unstable fault energy, and isn't a dislocation's Peierls barrier. On the straight path the atoms and the cell relax only along the normal. No atom relaxes along the vector, and the plane keeps its smallest cell, so a lower route may exist. The strain lies along the normal, with the plane's lattice held. Every functional's energy is at r²SCAN's constant normal stress, and counts the work done against that, which is most of the strain's effect, so their agreement on it says little.", "method": "r²SCAN, with plane waves and PAW, in a leaning periodic cell of 14 atoms with no vacuum, and one slip plane in its 22 Å. The learned potential PET-MAD mapped 99 shifts, up to 0.8 Å to either side of the straight path, in the unstrained neutral crystal. It found no route over 4% lower, and r²SCAN's top fell by under 2% when it was shaken and freed sideways. The plane waves faded out smoothly about a cutoff of 390 eV, with Gaussian smearing of 0.05 eV, and energies are taken to zero width. It was relaxed on 7×7×1 (generalised) k-points, and its energy is on 12×12×1 (generalised). The DFT code's search for lower electronic states ran on each final structure, and included magnetic ones. HSE06, PBEsol and LDA repeated the highest points and the end as single points on r²SCAN's structures, at 300, 300 and 300 eV. The structures were scaled by 0.999 for PBEsol and 0.991 for LDA, which brings the pure host to that functional's own volume. HSE06 took the coarser mesh, and its energies add r²SCAN's change from that to the finer one. There is no spin–orbit coupling, and no vibration or temperature. Neighbours are listed out to 3.00 Å, or to 1.22 times the nearest one's distance if that is more.", "known_errors": "The energy of slip hasn't been checked against measurements. Cells half as long again moved six curves' tops by 0.3% on average. A search on a wider grid, with about four times the points, found no lower unbroken path for any of 20 curves drawn at random. The effect of strain or of carriers hasn't been checked against measurements.", "geometry_r2SCAN": {"vector_in_the_printed_cells_ang": [2.008, 1.159, 0.0], "its_length_ang": 2.318, "gap_between_the_atomic_planes_ang": 0.764}, "straight_path": {"highest_energy_mJ_per_m2": {"r2SCAN": 1463, "HSE06": 1478, "PBEsol": 1423, "LDA": 1464}, "agreement": "The methods agree on the sign. They span 55, or 4% of their mean size.", "its_share_of_the_vector": 0.5, "steepest_slope_r2SCAN_GPa": 20.5, "curve_r2SCAN": {"share_of_the_vector": [0.1, 0.2, 0.3, 0.4, 0.5, 0.6, 0.7, 0.8, 0.9, 1.0], "energy_mJ_per_m2": [229, 684, 1103, 1372, 1463, 1377, 1116, 707, 264, 40.2], "restoring_stress_GPa": [17.16, 20.16, 15.2, 7.79, 0.1, -7.54, -14.83, -19.68, -16.73, 0.0], "expansion_along_the_normal_ang": [0.04, 0.12, 0.19, 0.24, 0.25, 0.24, 0.2, 0.13, 0.06, 0.03], "gap_on_the_mesh_eV": [1.64, 0.99, 0.55, 0.35, 0.31, 0.38, 0.58, 0.98, 1.56, 1.93], "shortest_distance_across_the_plane_ang": ["As–Al 2.36", "As–Al 2.31", "As–Al 2.29", "As–Al 2.28", "As–Al 2.28", "As–Al 2.29", "As–Al 2.29", "As–Al 2.31", "As–Al 2.36", "As–Al 2.44"]}, "at_the_highest_point_r2SCAN": {"on_the_coarser_mesh_mJ_per_m2": 1477, "nearest_inequivalent_atoms": [{"element": "As", "height_ang": -3.69, "neighbours_ang": "1 Al at 2.411, 3 Al at 2.441", "bader_charge_e": -2.12}, {"element": "Al", "height_ang": -2.93, "neighbours_ang": "1 As at 2.384, 3 As at 2.441", "bader_charge_e": 2.14}, {"element": "As", "height_ang": -0.54, "neighbours_ang": "2 Al at 2.282, 1 Al at 2.384", "bader_charge_e": -2.1}, {"element": "Al", "height_ang": 0.54, "neighbours_ang": "2 As at 2.282, 1 As at 2.390", "bader_charge_e": 2.1}, {"element": "As", "height_ang": 2.93, "neighbours_ang": "1 Al at 2.390, 3 Al at 2.438", "bader_charge_e": -2.15}, {"element": "Al", "height_ang": 3.69, "neighbours_ang": "1 As at 2.411, 3 As at 2.438", "bader_charge_e": 2.13}], "cell_ang": [[4.016, 0.0, 0.0], [2.008, 3.478, 0.0], [-1.004, 1.739, 22.514]], "atoms_ang": ["Al 2.008 1.159 0.328", "As 2.008 1.159 2.739", "Al 4.016 2.318 3.509", "As 4.016 2.318 5.920", "Al 2.008 3.478 6.685", "As 2.008 3.478 9.070", "Al 3.012 1.739 10.155", "As 3.012 1.739 12.545", "Al 1.004 2.898 13.301", "As 1.004 2.898 15.712", "Al 3.012 4.057 16.482", "As 3.012 4.057 18.893", "Al 3.012 1.739 19.662", "As 3.012 1.739 22.073"]}}, "energy_at_the_straight_path's_end_mJ_per_m2": {"r2SCAN": 40.2, "HSE06": 33.8, "PBEsol": 29.1, "LDA": 30.8}, "perfect_crystal_r2SCAN": {"space_group": "F-43m (216)", "unstrained_cell_to_which_the_indices_refer": {"a_ang": 5.679, "b_ang": 5.679, "c_ang": 5.679, "alpha": 90.0, "beta": 90.0, "gamma": 90.0}, "bulk_modulus_at_fixed_shape_and_sites_GPa": 76, "unstrained_gap_eV": 1.81, "stress_xx_yy_zz_GPa_tension_positive": [-1.3, -1.3, -4.8], "atoms": [{"element": "Al", "neighbours_ang": "1 As at 2.417, 3 As at 2.441", "bader_charge_e": 2.13}, {"element": "As", "neighbours_ang": "1 Al at 2.417, 3 Al at 2.441", "bader_charge_e": -2.13}]}, "run_times": ["r²SCAN relaxation of the perfect crystal, in the DFT code (2 atoms): 7 s on 8 vCPUs (AMD EPYC).", "a search of paths of slip on the learned potential PET-MAD (8 atoms): 23 s on 16 vCPUs (AMD EPYC).", "r²SCAN single points of the perfect crystal, in the DFT code (14 atoms): 180 s on 8 vCPUs (Intel Xeon).", "r²SCAN relaxations and single points along a slip, in the DFT code, 2 runs (14 atoms): 67 to 264 s each on 16 vCPUs (AMD EPYC 9R45, Intel Xeon 6975P-C).", "HSE06 single points on r²SCAN's structures, in the DFT code (14 atoms): 136 s on 16 vCPUs (Intel Xeon 6975P-C).", "PBEsol search for the perfect crystal's volume, in the DFT code (2 atoms): 4 s on 8 vCPUs (AMD EPYC).", "PBEsol single points on r²SCAN's structures, in the DFT code (14 atoms): 63 s on 16 vCPUs (Intel Xeon Platinum 8488C).", "LDA search for the perfect crystal's volume, in the DFT code (2 atoms): 10 s on 8 vCPUs (Intel Xeon).", "LDA single points on r²SCAN's structures, in the DFT code (14 atoms): 73 s on 16 vCPUs (Intel Xeon Platinum 8259CL)."]}